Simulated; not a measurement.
{"material": "Fm-3m Na₂S(111) on P-3m1 Ag₂BaS₂(0001)", "family": "junctions of semiconductors and insulators", "design": {"substrate": "Ag2BaS2", "film": "Na2S", "fit": 1}, "method": "One abrupt interface between two stoichiometric slabs in vacuum, at 0 K, with the film strained to the substrate. Indices are on the axes of each space group's standard setting. Each crystal was relaxed beforehand in r²SCAN+rVV10 in VASP. The learned potential PET-MAD ranked its faces and endings, and with D3 chose the arrangement, and but for magnetic metals and some other magnets set the film's thinning and inner displacements and each slab's far face, which DFT holds as they are. r²SCAN+rVV10 in our DFT code (PAW, 480 eV, dipole correction) relaxed up to 6 Å on each side of the interface, and the same atoms of each slab alone, for up to three pairs of endings. The values are those of the pair with the highest work of separation less the cost of its two cuts, which is the potential's less what the bare slabs gain in DFT. Band edges are those of the unstrained bulk crystals in HSE06, plus any spin–orbit shift from r²SCAN in VASP, lined up by the atoms' potentials in each slab's middle, and followed to the interface along any field there.", "check_against_measurements": {"summary": "The valence offsets were compared with published measurements on 103 pairs, whatever face was measured, and the conduction offsets on 40, many of them derived from measured gaps. They were 0.91 and 0.93 eV off (root mean square). Half of the valence offsets were within 0.38 eV, but 19 missed by over 1 eV, and the worst by 3.9 eV. Sorted afterwards, those with a face that is said to be made neutral by a partly filled plane, or with a warning of a field, did no better than predicting no change, and those with a gap of over 6 eV were about 1.2 eV off. The work and the dipole are unchecked. About a fifth of the library was added after this comparison: most of its magnets, ordered alloys and semimetals, every crystal of over 24 atoms, and those with Pr, Nd or a noble gas.", "properties": {"valence offset": {"bar": "missed, with a mean error in a change of 0.92 eV, against a bar of 0.35 and 1.76 for predicting no change", "least_change_taken_as_resolved": "0.95 eV"}, "conduction offset": {"bar": "missed, with a mean error in a change of 0.70 eV, against a bar of 0.35 and 1.42 for predicting no change", "least_change_taken_as_resolved": "0.95 eV"}}}, "known_limit": "Our DFT code often warns that a k-mesh, which is shifted off Γ, lacks the crystal's symmetry. For 107 bulk crystals with that warning, the HSE06 gaps were within 0.1 eV of VASP's. Its effect on the slabs is untested.", "warnings": ["Nothing tests how far the two crystals would react in time, or whether this interface could be grown. Other faces, endings or oxygen contents can give very different values."], "substrate": {"formula": "Ag2BaS2", "space_group": "P-3m1", "lattice_lengths_A": [4.353, 4.353, 7.203], "face": "(0001)", "cells_in_the_ending": 1, "outer_planes_before_relaxing": "Ag, S at 0.9 Å, Ba at 2.7 Å", "on_the_relaxed_bare_face": "each element's outermost atom lies at a depth of 0.0 Å for Ag, 0.5 Å for S and 2.4 Å for Ba", "hse06_gap_eV": 1.99, "r2scan_rvv10_gap_without_spin_orbit_coupling_eV": 1.36, "spin_orbit_coupling_included": true, "bare_ionisation_energy_eV": 5.6, "bare_electron_affinity_eV": 3.61}, "film": {"formula": "Na2S", "space_group": "Fm-3m", "lattice_lengths_A": [6.476, 6.476, 6.476], "face": "(111)", "cells_in_the_ending": 1, "outer_planes_before_relaxing": "Na, S at 0.9 Å, Na at 1.9 Å", "on_the_relaxed_bare_face": "each element's outermost atom lies at a depth of 0.0 Å for Na and 1.0 Å for S", "note": "The lattice lengths are the unstrained crystal's, and the bare levels the strained film's.", "hse06_gap_eV": 3.59, "r2scan_rvv10_gap_without_spin_orbit_coupling_eV": 3.07, "spin_orbit_coupling_included": false, "bare_ionisation_energy_eV": 4.08, "bare_electron_affinity_eV": 0.5}, "fit": "1 cell of Na₂S(111) on 1 of Ag₂BaS₂(0001), with [01-1] along [11-20], in 16.4 Å² and 35 atoms; the film is strained by −5.0% and −5.0% in the plane and +3.4% along its normal", "values": {"valence_offset_eV": -0.84, "conduction_offset_eV": 0.76, "work_of_separation_J_per_m2": 0.89, "shortest_distance_across_A": 2.66, "interface_dipole_eV": -2.36, "alignment": "straddling (type I), with the lower conduction edge in Ag₂BaS₂ and the higher valence edge in Ag₂BaS₂"}, "standard_errors": {}, "definitions": {"valence_offset_eV": "The film's valence edge less the substrate's.", "conduction_offset_eV": "The film's conduction edge less the substrate's.", "work_of_separation_J_per_m2": "The energy to part the interface into two relaxed slabs, with the film still strained.", "shortest_distance_across_A": "The shortest distance between an atom of the substrate and one of the film.", "interface_dipole_eV": "How far joining raises the film's levels against the substrate's, from where a common vacuum level puts them."}, "search": ["the learned potential PET-MAD, with D3's dispersion, relaxed 32 placings, and has a work of separation of 1.01 J/m² for this one", "Ag₂BaS₂ ends, before relaxing and in one cell of its face, in Ag, S at 0.9 Å, Ba at 2.7 Å", "Na₂S ends, before relaxing and in one cell of its face, in Na, S at 0.9 Å, Na at 1.9 Å"], "other_endings": [], "bonding": "shortest distance across 2.66 Å (Na–S, the film's atom first); contacts within 1.17 times their covalent radii and 0.7 Å of both atoms' shortest: Na–S 6.1 per nm² at 2.66 Å, S–Ag 6.1 per nm² at 2.78 Å, Na–Ag 18.3 per nm² at 3.10 Å", "structure": {"cell_A": [[4.353, 0.0, 0.0], [-2.176, 3.769, 0.0], [0.0, 0.0, 60.48]], "symbols": "Ag S Ba S Ag Ag S Ba S Ag Ag S Ba S Ag Ag S Ba S Ag Na S Na Na S Na Na S Na Na S Na Na S Na", "substrate_atoms": 20, "positions_from_the_learned_potential_A": [[2.18, 1.26, 7.29], [0.0, 2.51, 7.76], [0.0, 0.0, 9.69], [2.18, 1.26, 11.54], [0.0, 2.51, 12.42], [2.18, 1.26, 14.2], [0.0, 2.51, 15.07], [0.0, 0.0, 16.91], [2.18, 1.26, 18.76], [0.0, 2.51, 19.62], [2.18, 1.26, 21.4], [0.0, 2.51, 22.27], [0.0, 0.0, 24.12], [2.18, 1.26, 25.96], [0.0, 2.51, 26.83], [2.18, 1.26, 28.61], [0.0, 2.51, 29.48], [-2.17, 3.77, 31.34], [2.18, 1.25, 33.17], [0.0, 2.51, 34.06], [2.18, 1.25, 53.19], [0.0, 0.0, 52.22], [0.0, 2.51, 51.17], [2.18, 3.76, 49.35], [0.0, 2.5, 48.35], [2.18, 1.25, 47.33], [-0.0, 2.5, 45.49], [2.18, 1.25, 44.48], [2.18, 3.76, 43.47], [2.18, 1.25, 41.62], [2.18, 3.76, 40.61], [-0.0, 2.5, 39.63], [-2.17, 3.76, 37.8], [0.0, 2.5, 36.79], [2.18, 1.25, 35.85]], "relaxed_positions_A": [[2.18, 1.26, 7.29], [0.0, 2.51, 7.76], [0.0, 0.0, 9.69], [2.18, 1.26, 11.54], [0.0, 2.51, 12.42], [2.18, 1.26, 14.2], [0.0, 2.51, 15.07], [0.0, 0.0, 16.91], [2.18, 1.26, 18.76], [0.0, 2.51, 19.62], [2.18, 1.26, 21.4], [0.0, 2.51, 22.27], [0.0, 0.0, 24.12], [2.18, 1.26, 25.96], [0.0, 2.51, 26.83], [2.18, 1.26, 28.61], [0.0, 2.51, 29.48], [-2.17, 3.77, 31.31], [2.18, 1.25, 33.17], [0.0, 2.51, 34.02], [2.18, 1.25, 53.23], [0.0, 0.0, 52.26], [0.0, 2.51, 51.21], [2.18, 3.76, 49.39], [0.0, 2.5, 48.39], [2.18, 1.25, 47.37], [0.0, 2.5, 45.53], [2.18, 1.25, 44.52], [2.18, 3.76, 43.51], [2.18, 1.25, 41.66], [2.18, 3.76, 40.65], [0.0, 2.5, 39.63], [-2.17, 3.76, 37.79], [0.0, 2.5, 36.8], [2.18, 1.25, 35.84]], "largest_force_eV_per_A": 0.056}, "run_times": ["structure search with the learned potential PET-MAD and D3 (35 atoms): 52 s on 16 vCPUs (AMD EPYC).", "r²SCAN+rVV10 potentials and edges of a bulk crystal in our DFT code, 2 runs (3 to 5 atoms): 4 to 6 s each on 16 vCPUs (AMD EPYC).", "HSE06 band edges of a bulk crystal in our DFT code, 2 runs (3 to 5 atoms): 6 to 7 s each on 16 vCPUs (AMD EPYC).", "r²SCAN+rVV10 relaxation of a slab in our DFT code, 3 runs (15 to 35 atoms): 17 to 106 s each on 16 vCPUs (Intel Xeon).", "r²SCAN+rVV10 single point of a slab in our DFT code, 3 runs (15 to 35 atoms): 14 to 76 s each on 16 vCPUs (AMD EPYC, Intel Xeon)."]}